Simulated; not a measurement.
{"reaction": "RhH(CO)3 + CH3OH → RhH2(CH3O)(CO)3", "what": "Oxidative addition in the gas: the metal inserts into the O–H bond of CH3OH.", "about": "One reaction of two uncharged molecules in the gas. The first is a precursor for atomic layer or chemical vapour deposition, a fragment of one or the product of its earlier exchanges, and the other a co-reactant, etchant, by-product or radical that it may meet. Such reactions run where doses overlap, and are only analogues of those on a surface. The reaction was listed by rule, so the same pair may react faster in another way, and its molecules may never have been made. Each is taken as a monomer, though some, such as BH3 and many of Al's, dimerise. Formulas show which atoms are joined, and no multiple bonds.", "method": {"program": "PySCF 2.15.1, in Gaussian basis sets with density fitting. Elements beyond Kr have scalar-relativistic core potentials, and lighter ones no relativity.", "search": "The learned potential OrbMol-v2 searched each molecule's shapes, conformers and spins. It sought the path from random guesses with the bonds half made, and by drawing the free molecules together, and followed each saddle down on both sides. Isomers of one complex are taken to interconvert freely.", "structures": "The lowest few forms of each molecule and the lowest path's saddles were relaxed in ωB97X-D3(BJ), in def2-TZVP with def2-SVP on C and H. So were that path's intermediates, and the reactants' complex and the deepest one where the potential binds them by over 34 kJ/mol, in one whole spin. That functional also gave the harmonic vibrations (by finite differences), the dipoles, the Mayer bond orders and the Hirshfeld charges, whose free atoms are spherical, spin-restricted Hartree–Fock ones.", "energies": "Single points on those structures in def2-TZVPD, with no counterpoise correction. ωB97M-V is the main method, and each molecule has the spin that is lowest in it. Open shells are unrestricted, and so is a singlet saddle, pair's complex or molecule with a partly filled d shell, where ωB97X-D3(BJ) finds that lower. Those states were tested for stability only in that functional, from which the others start. The d⁰ molecules of Cr, Ru and Os were tested too, unless a doubt says otherwise, but are taken as open shells only where all four functionals prefer that by 8 kJ/mol or more, since exact exchange favours it. Other singlet molecules are restricted and untested. r²SCAN has no exact exchange, and usually puts barriers too low. Spin–orbit coupling is left out, but for the levels of free O, OH and halogen atoms, which are from separate first-order PBE0 runs in our DFT code.", "CCSD(T)": "On restricted Hartree–Fock orbitals with a frozen core, in def2-TZVPP, plus MP2's change on going to def2-QZVPP. It isn't extrapolated to a complete basis. Transition metals' outer s and p shells, and the d shells of Ga to Br and In to I, are correlated in these valence bases with no counterpoise correction, which overbinds their saddles and complexes (by up to 26 kJ/mol, or 39%, in a few tests in MP2).", "thermal_terms": "Ideal gases at 1 bar, of rigid rotors with unscaled harmonic vibrations, each in one conformer. The entropy of modes under about 100 cm⁻¹ is damped by Grimme's formula. All the methods share these terms.", "rates": "Transition-state theory from the free reactants over each saddle, with Eckart's tunnelling. That is in series with their meeting, as hard spheres 5 Å across, and with the products' parting, by detailed balance with such a meeting (or for a single product, with its falling apart at kT/h). They're forward rates, in the limit of high pressure, with any complex in a steady state. An error of 10 kJ/mol changes one eightfold at 300 °C. The shared entropies' error can be tenfold too, and isn't in the spread."}, "known_errors": ["Against measurements on small molecules, ωB97M-V missed three of our five marks. Its reaction enthalpies are off by 7 kJ/mol on average (8%) in 27 cases with no transition metal, which passed, and by 20 (24%) in 14 with one, which missed. Its 16 rates of abstraction are off threefold on average, which passed. Its 12 other rates are off twentyfold, and their changes between like cases by 106%, which missed. The worst are its only two of transition metals: Ti(NMe2)4 with NH3 is ten million times too slow, for no known reason, and Fe(CO)4 with H2, which changes spin, 20,000 times too fast. Its 20 activation energies are off by 7 kJ/mol (42%), which missed. In that order CCSD(T), which lacks that Ti case, is off by 6%, 16%, elevenfold, eightfold and 21%. Four more cases have no calculated rate. Nearly all the rates are of silanes and germanes, and none is of Mo, W, Ru, Rh or Ir, nor of an exchange between centres, a silylation, an addition to an oxo or a transfer of O.", "In 47 random cases with a rate, most of them small, a separate search from other random starts gave one over ten times higher in 1 (2%), by 300,000 times, and over ten times lower in 2.", "DFT refines only the potential's lowest saddle for a stage, unless that fails. "], "molecules": {"RhH(CO)3": {"spin": "singlet", "charges_e": ["Rh +0.07"], "dipole_D": 0.82, "symmetry_number": 2}, "CH3OH": {"spin": "singlet", "reacting_bonds": ["O–H 0.96 Å, order 0.98"], "charges_e": ["O -0.26"], "dipole_D": 1.78, "symmetry_number": 1}, "RhH2(CH3O)(CO)3": {"spin": "singlet", "reacting_bonds": ["Rh–O 2.01 Å, order 0.69", "Rh–H 1.56 Å, order 0.87"], "charges_e": ["Rh +0.30"], "dipole_D": 2.74, "symmetry_number": 1}}, "the_parted_bond_in_the_product": "O–H 2.55 Å, order 0.00", "reaction_enthalpy_at_298_K_kJ_mol": {"ωB97M-V": 71.7, "PW6B95-D3(BJ)": 86.6, "PBE0-D3(BJ)": 82.5, "r²SCAN-D4": 54.2, "CCSD(T)": 67.9, "range": "32.4 kJ/mol, 45% of their mean size", "signs": "agree"}, "of_which_zero_point_kJ_mol": 1.2, "reaction_entropy_at_298_K_J_mol_K": -168.3, "ωB97M-V_reaction_free_energy_at_1_bar_kJ_mol": {"100 °C": 135.0, "200 °C": 152.4, "300 °C": 169.8, "400 °C": 187.0}, "paths": [{"whole_spin": "singlet", "tries": 280, "path": "The lowest found. A lower one may exist.", "stages": [{"saddle_between": "the reactants' complex and the product, by descents in DFT", "imaginary_mode_cm-1": "1228i", "enthalpy_over_the_free_reactants_at_298_K_kJ_mol": {"ωB97M-V": 150.9, "PW6B95-D3(BJ)": 161.6, "PBE0-D3(BJ)": 153.5, "r²SCAN-D4": 124.5, "CCSD(T)": 142.4, "range": "37.1 kJ/mol, 25% of their mean size", "signs": "agree"}, "of_which_zero_point_kJ_mol": -5.5, "entropy_at_298_K_J_mol_K": -161.0, "parting": ["O–H 1.48 Å, order 0.27"], "forming": ["Rh–O 2.10 Å, order 0.52", "Rh–H 1.59 Å, order 0.63"], "charge_on_the_first_reactants_atoms_e": 0.21, "structure_Å": "Rh 0.00 0.00 0.00; C -1.18 -1.29 1.15; O -1.88 -1.87 1.81; C 1.24 -1.29 -0.94; O 1.95 -1.96 -1.51; C 1.23 0.70 1.25; O 1.95 1.18 1.99; H -0.86 1.20 0.54; C -2.31 0.69 -1.75; H -2.31 1.72 -1.35; H -2.98 0.08 -1.12; H -2.73 0.72 -2.77; O -1.01 0.15 -1.83; H 0.05 0.99 -1.24"}]}], "rates": {"°C": [100, 200, 300, 400], "log10_rate_constant_cm3_per_molecule_and_s": {"ωB97M-V": [-35.5, -31.1, -28.2, -26.1], "PW6B95-D3(BJ)": [-37.0, -32.3, -29.2, -26.9], "PBE0-D3(BJ)": [-35.9, -31.4, -28.4, -26.3], "r²SCAN-D4": [-31.8, -28.2, -25.8, -24.0], "CCSD(T)": [-34.3, -30.2, -27.4, -25.4], "range": [5.2, 4.1, 3.4, 2.9]}, "ωB97M-V_log10_chance_per_collision": [-26.1, -21.8, -18.9, -16.8], "ωB97M-V_limited_at_300_°C_by": "a saddle", "ωB97M-V_tunnelling_factor_at_the_highest_saddle": [3.1, 1.9, 1.5, 1.4]}, "doubts": ["A single product has to lose its energy in collisions, so at a reactor's low pressure the rate can be far lower, or the product may fall apart in another way."], "run_times": ["search over shapes, conformers and spins, with the learned potential OrbMol-v2, 3 runs (6 to 14 atoms): 12 to 108 s each on 4 vCPUs (AMD EPYC).", "ωB97X-D3(BJ) relaxations and vibrations, and single points in four functionals, in PySCF, 2 runs (8 to 14 atoms): 698 to 1,799 s each on 16 vCPUs (AMD EPYC, Intel Xeon).", "ωB97X-D3(BJ) relaxations and vibrations, and single points in four functionals, in PySCF (6 atoms): 31 s on 4 vCPUs (AMD EPYC).", "ωB97X-D3(BJ) relaxations and vibrations, and single points in four functionals, in PySCF (14 atoms): 1,315 s on 8 vCPUs (Intel Xeon).", "search for a reaction's path, with the learned potential OrbMol-v2, 3 runs (14 atoms): 192 to 512 s each on 16 vCPUs (AMD EPYC, Intel Xeon).", "ωB97X-D3(BJ) saddle search and vibrations, and single points in four functionals, in PySCF (14 atoms): 2,297 s on 8 vCPUs (AMD EPYC).", "CCSD(T) in a triple-zeta basis, and MP2 in that and a quadruple-zeta one, in PySCF, 2 runs (14 atoms): 2,494 to 3,195 s each on 32 vCPUs (AMD EPYC).", "CCSD(T) in a triple-zeta basis, and MP2 in that and a quadruple-zeta one, in PySCF (8 atoms): 935 s on 16 vCPUs (AMD EPYC).", "CCSD(T) in a triple-zeta basis, and MP2 in that and a quadruple-zeta one, in PySCF (6 atoms): 21 s on 4 vCPUs (AMD EPYC)."]}